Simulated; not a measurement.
{"material": "Fm-3m Co(111) on P-4m2 HgCdTe₂(100) [zincblende (110)]", "family": "metals on semiconductors and insulators", "design": {"substrate": "HgCdTe2", "film": "Co Fm-3m", "fit": 1}, "method": "One abrupt interface between two stoichiometric slabs in vacuum, at 0 K, with the film strained to the substrate. Indices are on the axes of each space group's standard setting. Each crystal was relaxed beforehand in r²SCAN+rVV10 in VASP. The learned potential PET-MAD ranked its faces and endings, and with D3 chose the arrangement, and but for magnetic metals and some other magnets set the film's thinning and inner displacements and each slab's far face, which DFT holds as they are. r²SCAN+rVV10 in our DFT code (PAW, 480 eV, dipole correction) relaxed up to 6 Å on each side of the interface, and the same atoms of each slab alone, for up to three pairs of endings. The values are those of the pair with the highest work of separation less the cost of its two cuts, which is the potential's less what the bare slabs gain in DFT. Band edges are those of the unstrained bulk crystals in HSE06, plus any spin–orbit shift from r²SCAN in VASP, lined up by the atoms' potentials in each slab's middle, and followed to the interface along any field there.", "check_against_measurements": {"summary": "The barriers were compared with published measurements on 249 pairs, whatever face was measured and with a pair's two barriers related by its measured gap, and were 0.45 eV off for electrons and 0.53 for holes (root mean square), with the largest misses on wide gaps. Their differences between two substrates under one metal beat predicting none, though for electrons only narrowly without the gaps of over 5 eV, but those between two metals on one substrate didn't: they were 0.44 eV off against 0.38, though 70% of those measured at 0.2 eV or more had the right sign. The works were compared with those of 62 pairs, mostly from liquid drops on ceramics or glass and then raised by 28% (the median by which the solid metals' calculated surface energies exceed their liquids' measured surface tensions), and were 0.76 J/m² too high on average, most of all on nitrides, SiC and diamond, and their differences were worse than predicting none (1.04 against 0.54 J/m²). The dipole is unchecked. Where two metals' barriers were calculated to differ by 0.65 eV or more, the measured difference was typically a third of that, so a ranking of metals is the calculation's, and may not hold in real contacts. The 25 electron barriers that were calculated at 0.6 eV or less, with 1.5 eV or more for holes, were 0.5 eV too low on average. About a fifth of the library was added after this comparison: most of its magnets, ordered alloys and semimetals, every crystal of over 24 atoms, and those with Pr, Nd or a noble gas. Eleven electron barriers with those metals, seven of them Cr's, were then 0.77 eV off, or 0.43 without Cr on BN, which was 2.2 eV too low. Three more were stopped unfinished.", "properties": {"electron barrier": {"bar": "missed, with an error in a change of substrate of 0.63 eV, against a bar of 0.40 and 1.31 for predicting no change", "least_change_taken_as_resolved": "0.65 eV"}, "hole barrier": {"bar": "missed, with an error in a change of substrate of 0.80 eV, against a bar of 0.40 and 1.71 for predicting no change", "least_change_taken_as_resolved": "0.8 eV"}}, "failed": {"a barrier's change between two metals on one substrate": "an error of 0.44 eV, against a bar of 0.40 and 0.38 for predicting no change", "work of separation": "an error in a change of 1.04 J/m², against a bar of 0.45 and 0.54 for predicting no change"}}, "known_limit": "Against measurements of liquid metals on crystals with a gap, this method's works of separation did worse than predicting no change. They are those of ideal, clean faces, and can be many times the measured ones, above all on diamond, SiC and nitrides.", "warnings": ["Spin–orbit coupling may close or invert HgCdTe₂'s gap, which these edges don't allow for, so they may be out by a few tenths of an eV.", "Under this face, HgCdTe₂'s ordered cell has planes with unlike shares of Hg and Cd, where a random alloy's are alike. So its bare levels and the values belong to this ordering and ending, and needn't be the alloy's.", "HgCdTe₂ is a small ordered cell, which stands for a crystal whose mixed atoms are usually disordered. Its gap and band edges may differ from a random one's by a few tenths of an eV.", "Nothing tests how far the two crystals would react in time, or whether this interface could be grown. Other faces, endings or oxygen contents can give very different values."], "caution": "Some of these results are doubtful; see the notes after them.", "substrate": {"formula": "HgCdTe2", "space_group": "P-4m2", "lattice_lengths_A": [4.609, 4.609, 6.555], "face": "(100)", "cells_in_the_ending": 1, "outer_planes_before_relaxing": "HgTe, CdTe at 2.3 Å", "on_the_relaxed_bare_face": "each element's outermost atom lies at a depth of 0.0 Å for Te, 0.8 Å for Hg and 2.4 Å for Cd", "hse06_gap_eV": 0.43, "r2scan_rvv10_gap_without_spin_orbit_coupling_eV": 0.29, "spin_orbit_coupling_included": true, "bare_ionisation_energy_eV": 5.2, "bare_electron_affinity_eV": 4.77}, "film": {"formula": "Co", "space_group": "Fm-3m", "lattice_lengths_A": [3.502, 3.502, 3.502], "face": "(111)", "cells_in_the_ending": 1, "outer_planes_before_relaxing": "Co, Co at 2.0 Å", "note": "The lattice lengths are the unstrained crystal's, and the bare levels the strained film's.", "bare_work_function_eV": 5.07}, "fit": "11 cells of Co(111) on 2 of HgCdTe₂(100), with [2-31] along [001], in 60.4 Å² and 106 atoms; the film is strained by +4.9% and −1.4% in the plane and −1.9% along its normal", "values": {"electron_barrier_eV": -0.46, "hole_barrier_eV": 0.89, "work_of_separation_J_per_m2": 1.57, "shortest_distance_across_A": 2.48, "interface_dipole_eV": 0.76}, "standard_errors": {"electron_barrier_eV": 0.46, "hole_barrier_eV": 0.46, "interface_dipole_eV": 0.46}, "definitions": {"electron_barrier_eV": "The substrate's conduction edge less the Fermi level.", "hole_barrier_eV": "The Fermi level less the substrate's valence edge.", "work_of_separation_J_per_m2": "The energy to part the interface into two relaxed slabs, with the film still strained.", "shortest_distance_across_A": "The shortest distance between an atom of the substrate and one of the film.", "interface_dipole_eV": "How far joining raises the film's levels against the substrate's, from where a common vacuum level puts them.", "standard_errors": "Rough allowances for tied endings, a field in a slab, charge in r²SCAN's bands or a semimetal's gap on the k-mesh. They aren't statistical, and leave out the method's own error."}, "search": ["the learned potential PET-MAD, with D3's dispersion, relaxed 32 placings of 2 pairs of endings, and has a work of separation of 1.87 J/m² for this one", "HgCdTe₂ ends, before relaxing and in one cell of its face, in HgTe, CdTe at 2.3 Å", "HgCdTe₂'s indices are on its ordered cell's axes, and its (100) is the (110) face of its parent zincblende", "the potential has no spin, and was given Ni in place of Co", "in the search, ferromagnetic Co kept its bulk's structure throughout"], "other_endings": ["in the same DFT with HgCdTe₂ ending in CdTe, HgTe at 2.3 Å, which ranks 0.11 J/m² behind: electron barrier −0.38 eV, hole barrier 0.81 eV, dipole +0.78 eV and work of separation 1.47 J/m², with a bare ionisation energy of 5.10 eV for HgCdTe₂ and Co–Te nearest across (its joined cell's furthest atom, of Cd, moved 0.71 Å; less sure, for charge in r²SCAN's own bands and a negative barrier)"], "bonding": "shortest distance across 2.48 Å (Co–Te, the film's atom first); contacts within 1.17 times their covalent radii and 0.7 Å of both atoms' shortest: Co–Te 9.9 per nm² at 2.48–2.68 Å, Co–Hg 9.9 per nm² at 2.57–2.73 Å", "structure": {"cell_A": [[0.0, 6.555, 0.0], [-9.218, 0.0, 0.0], [0.0, 0.0, 48.0]], "symbols": "Cd Te Hg Te Cd Te Hg Te Cd Te Hg Te Cd Te Hg Te Cd Te Hg Te Cd Te Hg Te Cd Te Hg Te Cd Te Hg Te Cd Te Hg Te Cd Te Hg Te Co Co Co Co Co Co Co Co Co Co Co Co Co Co Co Co Co Co Co Co Co Co Co Co Co Co Co Co Co Co Co Co Co Co Co Co Co Co Co Co Co Co Co Co Co Co Co Co Co Co Co Co Co Co Co Co Co Co Co Co Co Co Co Co Co Co", "substrate_atoms": 40, "positions_from_the_learned_potential_A": [[-2.3, 2.85, 8.2], [-4.61, 1.51, 7.37], [-4.61, 0.12, 9.8], [-2.3, 4.98, 9.97], [-2.3, 3.28, 12.22], [-4.61, 1.65, 12.22], [-4.61, 0.0, 14.52], [-2.3, 4.91, 14.52], [-2.3, 3.28, 16.83], [-4.61, 1.65, 16.83], [-4.61, 0.0, 19.13], [-2.3, 4.91, 19.13], [-2.3, 3.28, 21.44], [-4.61, 1.65, 21.44], [-4.61, 0.0, 23.74], [-2.3, 4.91, 23.74], [-2.31, 3.32, 26.04], [-4.66, 1.76, 25.99], [-4.33, 0.92, 28.59], [-2.29, 4.48, 28.74], [-6.91, 2.85, 8.2], [-9.21, 1.51, 7.37], [-9.22, 0.12, 9.8], [-6.91, 4.98, 9.97], [-6.91, 3.28, 12.22], [0.0, 1.65, 12.22], [0.0, 0.0, 14.52], [-6.91, 4.91, 14.52], [-6.91, 3.28, 16.83], [0.0, 1.65, 16.83], [0.0, 0.0, 19.13], [-6.91, 4.91, 19.13], [-6.91, 3.28, 21.44], [0.0, 1.65, 21.44], [0.0, 0.0, 23.74], [-6.91, 4.91, 23.74], [-7.05, 3.28, 26.0], [-0.08, 1.58, 26.08], [-8.21, 0.94, 28.57], [-7.45, 4.42, 28.71], [-5.91, 2.79, 40.63], [-4.79, 3.78, 38.64], [-4.51, 2.39, 36.66], [-5.91, 2.79, 34.68], [-4.79, 3.78, 32.69], [-4.51, 2.39, 30.71], [-7.58, 4.58, 40.63], [-6.47, 5.57, 38.64], [-6.19, 4.18, 36.66], [-7.58, 4.58, 34.68], [-6.47, 5.57, 32.69], [-6.19, 4.18, 30.71], [-6.75, 0.41, 40.63], [-5.63, 1.4, 38.64], [-5.35, 0.01, 36.66], [-6.75, 0.41, 34.68], [-5.63, 1.4, 32.69], [-5.35, 0.01, 30.71], [-0.88, 3.98, 40.63], [-8.98, 4.98, 38.64], [-8.7, 3.59, 36.66], [-0.88, 3.98, 34.68], [-8.98, 4.98, 32.69], [-8.7, 3.59, 30.71], [-0.04, 6.37, 40.63], [-8.14, 0.8, 38.64], [-7.86, 5.97, 36.66], [-0.04, 6.37, 34.68], [-8.14, 0.8, 32.69], [-7.86, 5.97, 30.71], [-8.42, 2.2, 40.63], [-7.31, 3.19, 38.64], [-7.03, 1.8, 36.66], [-8.42, 2.2, 34.68], [-7.31, 3.19, 32.69], [-7.03, 1.8, 30.71], [-3.4, 3.39, 40.63], [-2.28, 4.38, 38.64], [-2.0, 2.99, 36.66], [-3.4, 3.39, 34.68], [-2.28, 4.38, 32.69], [-2.0, 2.99, 30.71], [-2.56, 5.77, 40.63], [-1.44, 0.21, 38.64], [-1.16, 5.37, 36.66], [-2.56, 5.77, 34.68], [-1.44, 0.21, 32.69], [-1.16, 5.37, 30.71], [-1.72, 1.6, 40.63], [-0.6, 2.59, 38.64], [-0.32, 1.2, 36.66], [-1.72, 1.6, 34.68], [-0.6, 2.59, 32.69], [-0.32, 1.2, 30.71], [-5.07, 5.18, 40.63], [-3.95, 6.17, 38.64], [-3.67, 4.78, 36.66], [-5.07, 5.18, 34.68], [-3.95, 6.17, 32.69], [-3.67, 4.78, 30.71], [-4.23, 1.0, 40.63], [-3.12, 2.0, 38.64], [-2.84, 0.61, 36.66], [-4.23, 1.0, 34.68], [-3.12, 2.0, 32.69], [-2.84, 0.61, 30.71]], "relaxed_positions_A": [[-2.3, 2.85, 8.2], [-4.61, 1.51, 7.37], [-4.61, 0.12, 9.8], [-2.3, 4.98, 9.97], [-2.3, 3.28, 12.22], [-4.61, 1.65, 12.22], [-4.61, 0.0, 14.52], [-2.3, 4.91, 14.52], [-2.3, 3.28, 16.83], [-4.61, 1.65, 16.83], [-4.61, 0.0, 19.13], [-2.3, 4.91, 19.13], [-2.3, 3.28, 21.44], [-4.61, 1.65, 21.44], [-4.61, 0.0, 23.74], [-2.3, 4.91, 23.74], [-2.3, 3.31, 26.07], [-4.63, 1.72, 25.95], [-4.38, 0.92, 28.57], [-2.35, 4.6, 28.61], [-6.91, 2.85, 8.2], [-9.21, 1.51, 7.37], [-9.22, 0.12, 9.8], [-6.91, 4.98, 9.97], [-6.91, 3.28, 12.22], [0.0, 1.65, 12.22], [0.0, 0.0, 14.52], [-6.91, 4.91, 14.52], [-6.91, 3.28, 16.83], [0.0, 1.65, 16.83], [0.0, 0.0, 19.13], [-6.91, 4.91, 19.13], [-6.91, 3.28, 21.44], [0.0, 1.65, 21.44], [0.0, 0.0, 23.74], [-6.91, 4.91, 23.74], [-7.0, 3.24, 25.98], [-0.06, 1.6, 26.02], [-8.47, 0.83, 28.56], [-7.33, 4.34, 28.63], [-5.86, 2.92, 40.67], [-4.74, 3.91, 38.69], [-4.47, 2.52, 36.71], [-5.89, 2.85, 34.71], [-4.78, 3.78, 32.73], [-4.54, 2.33, 30.79], [-7.54, 4.7, 40.67], [-6.42, 5.7, 38.69], [-6.14, 4.31, 36.71], [-7.57, 4.64, 34.7], [-6.47, 5.58, 32.71], [-6.14, 4.14, 30.8], [-6.7, 0.53, 40.67], [-5.58, 1.53, 38.69], [-5.3, 0.14, 36.71], [-6.72, 0.47, 34.72], [-5.65, 1.41, 32.7], [-5.35, -0.02, 30.78], [-0.83, 4.11, 40.67], [-8.93, 5.1, 38.69], [-8.66, 3.71, 36.71], [-0.86, 4.05, 34.7], [-8.98, 4.98, 32.66], [-8.73, 3.54, 30.68], [0.0, 6.49, 40.67], [-8.1, 0.93, 38.69], [-7.82, 6.1, 36.71], [-0.01, 6.43, 34.7], [-8.13, 0.81, 32.69], [-7.85, 5.94, 30.7], [-8.38, 2.32, 40.67], [-7.26, 3.31, 38.69], [-6.98, 1.92, 36.71], [-8.4, 2.25, 34.7], [-7.33, 3.19, 32.68], [-7.03, 1.77, 30.67], [-3.35, 3.51, 40.67], [-2.23, 4.51, 38.69], [-1.95, 3.12, 36.71], [-3.36, 3.45, 34.71], [-2.27, 4.39, 32.66], [-2.01, 2.93, 30.66], [-2.51, 5.9, 40.67], [-1.39, 0.33, 38.69], [-1.11, 5.5, 36.71], [-2.54, 5.83, 34.72], [-1.46, 0.2, 32.72], [-1.15, 5.38, 30.73], [-1.67, 1.73, 40.67], [-0.55, 2.72, 38.69], [-0.28, 1.33, 36.71], [-1.69, 1.66, 34.71], [-0.61, 2.61, 32.69], [-0.4, 1.17, 30.83], [-5.02, 5.3, 40.67], [-3.91, 6.29, 38.69], [-3.63, 4.9, 36.71], [-5.05, 5.23, 34.72], [-3.96, 6.16, 32.72], [-3.76, 4.72, 30.75], [-4.19, 1.13, 40.67], [-3.07, 2.12, 38.69], [-2.79, 0.73, 36.71], [-4.21, 1.07, 34.7], [-3.1, 2.0, 32.69], [-2.85, 0.57, 30.76]], "largest_force_eV_per_A": 0.079}, "notes_on_the_results": {"warnings": ["The Fermi level has reached r²SCAN's own conduction band, whose carriers hold it back, so the barriers are less sure. The edges are read just behind the relaxed atoms.", "A negative barrier's size isn't reliable, since the edges were corrected after the charge had settled, and the k-mesh misses the band's extremum. It means that there is little or no barrier, and that the other is about the gap."]}, "run_times": ["structure search with the learned potential PET-MAD and D3 (106 atoms): 150 s on 16 vCPUs (AMD EPYC).", "r²SCAN+rVV10 potentials and edges of a bulk crystal in our DFT code (4 atoms): 4 s on 16 vCPUs (AMD EPYC).", "HSE06 band edges of a bulk crystal in our DFT code (4 atoms): 8 s on 16 vCPUs (AMD EPYC).", "r²SCAN+rVV10 relaxation of a slab in our DFT code, 5 runs (40 to 106 atoms): 56 to 1,382 s each on 16 vCPUs (AMD EPYC, Intel Xeon).", "r²SCAN+rVV10 single point of a slab in our DFT code, 2 runs (106 atoms): 538 to 1,105 s each on 60 vCPUs (AMD EPYC, Intel Xeon).", "r²SCAN+rVV10 single point of a slab in our DFT code, 3 runs (40 to 66 atoms): 58 to 108 s each on 16 vCPUs (AMD EPYC)."]}